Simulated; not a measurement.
{"formula": "Cs2KCmF6", "space_group": "P-1", "property": "effective masses", "method": {"name": "r²SCAN without spin–orbit coupling or phonons, as the bare bands' conductivity masses, averaged over each edge's carriers at 300 K", "program": "The DFT code and BoltzTraP2 26.3.1"}, "notes": ["A carrier's mass is the harmonic mean over directions.", "The distance to the next band is the least at one k-point, among the states within 0.1 eV of the edge.", "A density-of-states mass is that of one band with both spins which would hold as many carriers.", "The moments are held in their order, which a real crystal may have lost at 300 K. Another order, even of nearly the same energy, can halve or double a heavy mass.", "Values are capped at 50 mₑ. A heavier mass is only rough, and the interpolation's noise can make it far too light.", "In reality an actinide's 5f bands are much changed by spin–orbit coupling and by correlation, which are left out, so the figures for any edge that is made of them are only a rough guide.", "The remaining notes are on the crystal's structure and ground state.", "Nearly all the compounds of Cm from which the hull is built are copies of like elements' compounds, so a missing competing phase is likelier than usual.", "The gap of a halide in r²SCAN is typically 25 to 35% too narrow, by our tests.", "With spin–orbit coupling a gap in r²SCAN is usually too narrow, so it needn't be nearer the real one than the gap without.", "r²SCAN can choose the wrong magnetic order, or give one to a crystal that really has none."], "caution": "Some of these results are doubtful; see the notes after them.", "values": {"electron_mass_mₑ": 26, "electron_masses_by_direction_mₑ": {"at 4° from [1−10]": 25, "at 5° from [110]": 25, "at 3° from the normal to the ab plane": 28}, "electron_density_of_states_mass_mₑ": 4.4, "effective_density_of_conduction_states_at_300_K_per_cm3": 2.3e+20, "conduction_bottom_at": "Γ", "distance_to_the_next_conduction_band_of_its_spin_eV": 0.05, "distance_to_the_conduction_bottom_of_the_other_spin_eV": 0.07, "hole_mass_mₑ": "over 50", "hole_masses_by_direction_mₑ": {"at 16° from [1−10]": "over 50", "at 16° from [110]": "over 50", "at 6° from the normal to the ab plane": "over 50"}, "hole_density_of_states_mass_mₑ": 35, "effective_density_of_valence_states_at_300_K_per_cm3": 5.1e+21, "valence_top_at": "Γ", "distance_to_the_next_valence_band_of_its_spin_eV": 0.0, "distance_to_the_valence_top_of_the_other_spin_eV": 2.72}, "structure": {"cell": {"a": 6.719, "b": 6.72, "c": 6.791, "alpha": 60.52, "beta": 60.4, "gamma": 89.99}, "sites": [["Cs", "2i", 0.2483, 0.7483, 0.5001], ["K", "1a", 0, 0, 0], ["Cm", "1e", 0.5, 0.5, 0], ["F", "2i", 0.2144, 0.3219, 0.9979], ["F", "2i", 0.2596, 0.2736, 0.4671], ["F", "2i", 0.326, 0.7917, 0.9898]], "relaxed_in": "r²SCAN", "starting_structure": "a guess, made by putting other elements into another crystal's structure, with its cell estimated from like compounds, by learned potentials and a fit to DFT's volumes"}, "ground_state": {"method": "r²SCAN", "program": "dft", "energy_above_hull_meV_per_atom": 9, "magnetic_order": "ferromagnetic", "kind_of_order_is_decided_in_this_method": false}, "notes_on_the_results": {"notes": ["Holes, whose edge lies at Γ: 91 mₑ at 16° from [1−10], 93 at 16° from [110] and 99 at 6° from the normal to the ab plane, with a harmonic mean of 94. Their density-of-states mass, that of one band with both spins which would hold as many carriers as all their valleys do, is 34.5 mₑ. Two bands of one spin meet at the edge, to within 5 meV. The other spin's edge lies about 2.72 eV lower.", "The interpolation failed our checks on a uniform k-mesh of 216 points, so these masses are from one of 729, with any finer points near the band edges.", "A check of the slopes at some points suggests that the interpolation makes the holes about 10% too heavy.", "The remaining notes are on the crystal's structure and ground state.", "The magnetic order is undecided, since the lowest states are too close to rank with confidence.", "The gap depends on the order: in r²SCAN and on the same k-points, another state, with opposed spins and no net moment, has a gap that is 0.07 eV wider."], "on_the_method": {"known_error": "We have no test on magnets or on bands as narrow as its electrons' and holes', whose masses depend strongly on the functional, and whose real carriers often hop as small polarons."}}, "run_times": {"this_property": ["r²SCAN single point with band energies, 10 runs (10 atoms, 192 k-points, spin-polarised): from 45 s (bands at 320 k-points) to 1.8 min (bands at 733 k-points) on 16 vCPUs (Intel Xeon), summing to 11 min.", "BoltzTraP2, band interpolation and Boltzmann transport (10 atoms, 12 bands, 454 irreducible k-points): 9 s on 4 vCPUs (AMD EPYC).", "BoltzTraP2, band interpolation and Boltzmann transport (10 atoms, 12 bands, 1,397 irreducible k-points): 36 s on 32 vCPUs (Intel Xeon).", "Together these used 3.3 vCPU-hours."]}}